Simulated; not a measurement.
{"property": "nucleation of a metal on a surface: a small cluster", "metal": "Ti", "atoms": 2, "substrate": "bare C54-TiSi₂(001)", "series": ["Ti clusters on bare C54-TiSi₂(001), by the number of atoms", "Clusters of 2 atoms on bare C54-TiSi₂(001), by the metal", "Clusters of 2 Ti atoms, by the substrate"], "slab": "The slab was cut from the bulk crystal, with 4 atomic layers. The lowest 2 are held at the bulk's places. Its cell has 96 atoms. This four-layer slab takes a slight (2×1) distortion, which is calculated and not a measured one. This clean face is only metastable. ", "method": "Plane-wave PAW DFT, with a dipole correction, a 3×3 k-mesh and 0.15 eV of Gaussian smearing, from which the energies are extrapolated to none. r²SCAN+rVV10 (cutoff 450 eV) chose the structures. RPBE (420 eV) and PBEsol (420 eV) relaxed those again wherever they give a value, with no wider search. All are on r²SCAN+rVV10's lattice. In the DFT code each final energy had a search for lower electronic states with collinear spins, which doesn't try every magnetic order. There is no spin–orbit, zero-point or thermal term, and no vibrations were calculated. The free atom is in each method's lowest state, which needn't be the real atom's.", "search": "The learned potentials PET-MAD-S v1.6.0 and PET-OMat-S v1.0.0 (with D3) and a third one relaxed 430 random, grown and altered starts, and any that split or came within 4.3 Å of its periodic image was dropped. r²SCAN+rVV10 at 450 eV on a 2×2 k-mesh shifted off Γ began to relax 8 of their low structures, and went on with 1, of which 1 had the full settings. A potential also chose some of the relaxations' steps, but every structure here ends on DFT's own forces (at most 0.06 eV/Å, or 0.08 in the other relaxed methods).", "definitions": "On the learned potentials most of this metal's clusters break bonds of this surface, so flat and heaped ones aren't compared. The energies are of the lowest structure that was met by relaxing clusters onto the surface, and include any reaction, so the binding against free atoms is only a lower bound. A positive binding is a gain.", "known_errors": "This method missed our own marks against measurements. In r²SCAN+rVV10, dimers' binding on metals had a median error of 47% (0.09 eV; always guessing the measured median gives 34%), too strong in 6 of 14, with the right sign in 10 of 11 changes over 0.1 eV. Lone atoms' binding, nearly all on metals, had a median error of 26% (0.53 eV; always guessing the measured median gives 15%), too strong in 21 of 26, with the right sign in 48 of 62 changes over 0.1 eV. Whether the flat cluster of six is the lower gave the observed wetting in 50 of 59 pairs, and wrongly said 'wets' in 9 and 'does not wet' in 0, while guessing that metals alone are wetted gets 50. No nitride, silica or passivated face was among these. A search of twice the effort from another seed, on 5 random pairs of this sort, ended over 0.1 eV lower for 3 of 10 structures and as much higher for 1 (by at most 0.6 eV, or 4% of that one's binding against free atoms).", "doubts": ["Some of these results are doubtful; see the notes after them."], "energies_eV": {"binding per atom, against lone adatoms": {"r²SCAN+rVV10": -1.39, "RPBE": -1.19, "PBEsol": -1.09}, "energy per atom over the bulk metal": {"r²SCAN+rVV10": -0.94, "RPBE": -0.59, "PBEsol": -0.48}, "binding per atom, against free atoms": {"r²SCAN+rVV10": 5.81, "RPBE": 5.4, "PBEsol": 6.31}}, "agreement_on_the_sign": {"binding per atom, against lone adatoms": "all 3 methods agree"}, "structures_in_r²SCAN+rVV10": {"surface_cell_ang": [[12.55, 0.0], [-1.76, 12.49]], "lowest": {"shape": "a line", "distances_between_neighbours_ang": [2.94], "each_atom's_nearest_in_the_slab_ang": ["Si 2.56, Si 2.60, Si 2.62, Si 2.63, Ti 2.79, Si 2.80", "Si 2.53, Si 2.57, Si 2.62, Si 2.81, Ti 2.83, Si 2.85"], "heights_over_the_clean_slab's_highest_atom_but_H_ang": [0.0, 0.13], "slab_bonds_parted": {"Si–Si": 9, "Si–Ti": 5}, "largest_move_of_a_slab_atom_but_H_ang": 1.87, "bader_charge_e": 2.05, "atoms'_Hirshfeld_moments_muB": [0.3, 0.4], "moment_of_the_cell_muB": 1.4, "work_function_eV": 4.35, "binding_within_the_cluster_lifted_off_and_frozen_eV": 1.2, "binding_of_that_frozen_cluster_to_the_slab_eV": 10.43, "distance_to_its_periodic_image_ang": 9.8, "atoms_from_its_middle_ang": ["Ti 1.40 0.43 -0.07", "Ti -1.40 -0.43 0.07"], "nearest_slab_atoms_ang": ["Si -3.38 -1.94 -0.41", "Si -0.08 0.13 -2.13", "Si 0.59 -1.94 0.66", "Si 2.60 -0.52 -2.20", "Si 4.03 0.38 -0.23", "Ti 1.84 2.03 -2.31", "Si 1.51 3.23 -0.02", "Si -1.74 -2.06 -2.20", "Ti -2.74 0.46 -2.26", "Si -3.38 1.62 0.05", "Ti -1.01 2.49 -0.12", "Ti 3.12 -1.98 -0.06", "Ti -1.42 -3.51 -0.07"]}}, "lone_adatom": {"binding_against_the_free_atom_eV": {"r²SCAN+rVV10": 7.2, "RPBE": 6.59, "PBEsol": 7.39}, "in_r²SCAN+rVV10": {"each_atom's_nearest_in_the_slab_ang": ["Si 2.45, Si 2.46, Si 2.59, Si 2.59, Si 2.73, Ti 2.76"], "heights_over_the_clean_slab's_highest_atom_but_H_ang": [-0.12], "slab_bonds_parted": {"Si–Si": 9, "Si–Ti": 8, "Ti–Ti": 2}, "largest_move_of_a_slab_atom_but_H_ang": 3.85, "bader_charge_e": 1.17, "atoms'_Hirshfeld_moments_muB": [0.0], "moment_of_the_cell_muB": 0.0, "work_function_eV": 4.27}}, "free_atom's_unpaired_electrons": {"r²SCAN+rVV10": 4.0, "RPBE": 3.7, "PBEsol": 4.0}, "bulk_metal_cohesive_energy_eV": {"r²SCAN+rVV10": 4.87, "RPBE": 4.81, "PBEsol": 5.82}, "clean_slab_in_r²SCAN+rVV10": {"work_function_eV": 3.84}, "notes_on_the_results": {"doubts": ["Under the lone adatom, a slab atom over 4.5 Å away moved by 1.8 Å, so its energy may include a change of the surface itself.", "Under the lowest cluster, a slab atom over 4.5 Å away moved by 1.2 Å, so its energy may include a change of the surface itself.", "On the learned potentials, bonds of the slab parted under 66% of the clusters of four that were let down on it. Such structures are many, so a lower one may well have been missed, for the lone adatom too."]}, "run_times": ["relaxations with a learned potential, and not DFT, 3 runs (97 to 98 atoms): 6 to 16 s each on one shared H100.", "search for a cluster's structures on the learned potential PET-MAD-S v1.6.0, 2 runs (97 to 98 atoms): 540 to 727 s each on 8 vCPUs (Intel Xeon).", "search for a cluster's structures on the learned potential PET-OMat-S v1.0.0, 2 runs (97 to 98 atoms): 396 to 411 s each on 8 vCPUs (Intel Xeon).", "r²SCAN+rVV10 points of a first look at a cluster, in the DFT code, 12 runs (97 to 98 atoms): 13 to 16 s each on one H100.", "r²SCAN+rVV10 points of a first look at a cluster (first steps chosen on PET-MAD-S v1.6.0, corrected to them), in the DFT code, 2 runs (97 to 98 atoms): 21 to 27 s each on one H100.", "r²SCAN+rVV10 points of a first look at a cluster (first steps chosen on PET-OMat-S v1.0.0, corrected to them), in the DFT code, 2 runs (97 to 98 atoms): 22 to 26 s each on one H100.", "r²SCAN+rVV10 points that relax a cluster, with the search for lower states, in the DFT code (98 atoms): 71 s on one H100.", "RPBE points that relax a cluster, with the search for lower states, in the DFT code (98 atoms): 38 s on one H100.", "PBEsol points that relax a cluster, with the search for lower states, in the DFT code (98 atoms): 36 s on one H100.", "r²SCAN+rVV10 single points of a cluster lifted off its slab, with the search for lower states, in the DFT code (2 atoms): 20 s on one H100.", "r²SCAN+rVV10 relaxation of a clean slab (96 atoms): 940 s on 16 vCPUs (AMD EPYC).", "test of whether clusters break a slab's bonds, on the learned potential PET-MAD-S v1.6.0 (100 atoms): 149 s on 4 vCPUs (Intel Xeon).", "test of whether clusters break a slab's bonds, on the learned potential PET-OMat-S v1.0.0 (100 atoms): 87 s on 4 vCPUs (Intel Xeon).", "drawing of a cluster's random starts, 5 runs (97 to 99 atoms): 2 to 3 s each on 4 vCPUs (AMD EPYC, Intel Xeon).", "r²SCAN+rVV10 points that relax a cluster (first steps chosen on PET-OMat-S v1.0.0, corrected to them), in the DFT code (97 atoms): 18 s on one H100.", "r²SCAN+rVV10 points that relax a cluster, with the search for lower states (first steps chosen on PET-OMat-S v1.0.0, corrected to them), in the DFT code (97 atoms): 62 s on one H100.", "RPBE relaxation of a clean slab, 2 runs (96 atoms): 62 to 275 s each on 16 vCPUs (AMD EPYC).", "RPBE points that relax a cluster, with the search for lower states (first steps chosen on PET-OMat-S v1.0.0, corrected to them), in the DFT code (97 atoms): 28 s on one H100.", "PBEsol relaxation of a clean slab, 2 runs (96 atoms): 104 to 673 s each on 16 vCPUs (Intel Xeon).", "PBEsol points that relax a cluster, with the search for lower states (first steps chosen on PET-OMat-S v1.0.0, corrected to them), in the DFT code (97 atoms): 37 s on one H100.", "r²SCAN+rVV10 single point of a clean slab, with the search for lower states, in the DFT code (96 atoms): 732 s on 16 vCPUs (AMD EPYC).", "r²SCAN+rVV10 states of a free atom in the DFT code (1 atoms): 146 s on 8 vCPUs (AMD EPYC).", "r²SCAN+rVV10 relaxation of a bulk metal in the DFT code (2 atoms): 12 s on 8 vCPUs (AMD EPYC).", "RPBE single point of a clean slab, with the search for lower states, in the DFT code (96 atoms): 512 s on 16 vCPUs (AMD EPYC).", "RPBE states of a free atom in the DFT code (1 atoms): 65 s on 8 vCPUs (AMD EPYC).", "RPBE relaxation of a bulk metal in the DFT code (2 atoms): 9 s on 8 vCPUs (AMD EPYC).", "PBEsol single point of a clean slab, with the search for lower states, in the DFT code (96 atoms): 414 s on 16 vCPUs (Intel Xeon).", "PBEsol states of a free atom in the DFT code (1 atoms): 24 s on 8 vCPUs (AMD EPYC).", "PBEsol relaxation of a bulk metal in the DFT code (2 atoms): 9 s on 8 vCPUs (AMD EPYC)."]}